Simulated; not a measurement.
{"property": "how strain changes a point defect's energies", "host": "cuprite Cu2O", "formula": "Cu2O", "defect": "Mg on a site of Cu paired with Na on a site of Cu", "symbol": "Mg_Cu–Na_Cu", "method": "Plane-wave PAW DFT, in a supercell of 120 sites with one k-point away from Γ, Gaussian smearing of 0.01 eV and no symmetry, at 0 K and without vibrations, dispersion or spin–orbit coupling. Each charge starts from its own lowest site, structure and spin, which a search of many sites, rebonded shapes and random moves had found in r²SCAN and HSE06, without strain and with an older build. HSE06 relaxed the atoms to 0.005 eV/Å without strain, and to 0.01 at each strain of the series. DD-r²SCAN and r²SCAN each moved the atoms again, without strain. Each method has its own lattice and elastic constants, and its cutoff's middle is 510 eV in HSE06, 570 eV in DD-r²SCAN and 570 eV in r²SCAN. DD-r²SCAN is a dielectric-dependent global hybrid on r²SCAN, whose 12.1% of exact exchange is the inverse of r²SCAN's optical permittivity. Each relaxed cell was searched for lower electronic states. A strained one starts from the unstrained structure and magnetic order, so another form may come lower under strain. Dipoles come from the stress less the perfect supercell's, averaged over the defect's own symmetry. Charged formation energies have Kumagai and Oba's correction, with r²SCAN's static permittivity and its slope in the strain. Their dipoles take the band edge's own slope, in place of the program's estimated offset.", "known_error": "Against measurements, and as a share of their mean size, HSE06 missed the volumes of 12 dopants in Si, Ge, GaAs and diamond by 20% on average, the pressure shifts of 16 levels in Si, Ge, GaAs and InP by 19%, and the traceless dipoles of 6 defects in Si and diamond by 26%, with every clear sign right. Most of those levels' shifts are largely the band's own. No other host was checked, and so no oxide or nitride.", "definitions": "Strain and stress are positive in tension. The conventional cell's a lies along x and its b in the plane of x and y, and tensors are listed as xx, yy, zz, yz, xz and xy. The elastic dipole is minus the formation energy's slope in the strain, with the atoms' chemical potentials fixed. The relaxation volume is that energy's slope in the pressure, where 1 Å³ is 6.24 meV/GPa. It's the crystal's change of volume at a fixed number of sites. An atom's listed neighbours are only its nearest, and may leave out bonds that are over about a tenth longer. A charged defect's values depend on where its electrons go, and have the Fermi level tied to the valence band's top unless they name the conduction band. Where a strain splits either edge, dipoles and slopes take its mean, while the series takes the highest valence state and the lowest conduction one. Under biaxial strain the crystal is a film on the named plane with a free face, and under uniaxial stress a bar along the named direction with free sides, both by linear elasticity. Planes or directions that are alike in HSE06 are listed apart where another method tells them apart. They may be alike only by chance. Otherwise that method's state has less symmetry, or a slight distortion was averaged away in HSE06, and then which of them is singled out is arbitrary. Slopes are for the printed orientation under each equivalent plane or direction. The series takes at each sign the one that lowers the energy most, as if the defect could turn. The values hold only for the printed form and its copies under the host's symmetry. Any form on an unlike site or along an unlike bond wasn't strained, though it can lie close in energy and have slopes of the other sign.", "notes": ["By the search it can also take the charge -1, at which it wasn't strained."], "host_crystal": {"space_group": "Pn-3m", "a_b_c_Å": {"HSE06": [4.282, 4.282, 4.282], "DD-r²SCAN": [4.249, 4.249, 4.249], "r²SCAN": [4.247, 4.247, 4.247]}, "volume_per_atom_Å3": {"HSE06": 13.08, "DD-r²SCAN": 12.78, "r²SCAN": 12.77}, "bulk_modulus_GPa": {"HSE06": 114, "DD-r²SCAN": 126, "r²SCAN": 128}, "elastic_constants_in_HSE06_GPa": {"C11": 127, "C12": 108, "C44": 13}, "band_gap_eV": {"HSE06": 1.97, "DD-r²SCAN": 1.83, "r²SCAN": 0.79}, "gap_under_pressure_meV_per_GPa": {"HSE06": 23.9, "DD-r²SCAN": 20.7, "r²SCAN": 18.2}, "dipole_to_add_per_unit_charge_for_the_conduction_band_in_HSE06_eV": [2.7, 2.7, 2.7, 0.0, 0.0, 0.0]}, "states": [{"charge": 1, "net_spin_μB": 0, "structure_in_HSE06": {"point_group_within_0.1_Å": "1", "in_words": "One Mg lies between the sites, with 2 O at 1.98 to 1.99 Å, 2 O at 2.15 to 2.16 Å and 4 Cu at 2.79 to 2.81 Å. One Na lies between the sites, with 2 O at 2.23 to 2.24 Å, 2 O at 2.46 to 2.47 Å, 1 Cu at 2.52 Å, 4 Cu at 2.70 to 2.83 Å, 1 Mg at 2.95 Å and 2 Cu at 3.19 to 3.20 Å. A site of Cu, which in the perfect crystal has 2 neighbours at a mean 1.85 Å, is empty, with 2 O at 1.66 to 1.71 Å from its middle. A site of Cu, which in the perfect crystal has 2 neighbours at a mean 1.85 Å, is empty, with 2 O at 1.65 Å from its middle. The host's other largest moves are Cu by 0.73 Å, O by 0.38 Å, O by 0.37 Å and Cu by 0.34 Å.", "nearest_atoms_Å": ["Mg 0.58 0.02 -0.59", "Na -1.50 -0.01 1.49", "O -1.31 -1.00 -0.49", "O 0.48 1.02 1.32", "O 2.28 -0.99 -0.42", "O 0.42 1.03 -2.30", "O -1.64 -1.02 3.74", "O -3.72 1.06 1.71", "Cu -3.23 0.04 3.32", "Cu -2.56 -2.22 0.35", "Cu -0.40 2.21 2.58", "Cu 1.62 2.32 0.61", "Cu -0.59 -2.30 -1.62", "Cu -0.71 2.31 -1.55", "Cu 1.53 -2.28 0.71", "Cu -0.58 -2.30 2.87", "Cu -2.85 2.32 0.62", "Cu 1.50 0.06 2.60", "Cu -2.57 -0.04 -1.53"]}, "Bader_charges_and_volumes_in_HSE06": "Mg +1.74 e and 5.3 Å³; Na +0.84 e and 7.6 Å³; the perfect host's Cu +0.58 e and 14.2 Å³; the perfect host's O -1.16 e and 10.9 Å³", "elastic_dipole_eV": {"HSE06": [-9.2, -5.3, -9.2, 0.4, 1.4, -0.2], "DD-r²SCAN": [-11.6, -8.2, -11.7, 0.5, 1.1, -0.3], "r²SCAN": [-12.8, -9.9, -13.0, 0.6, 0.5, -0.4]}, "relaxation_volume_Å3": {"HSE06": -11.1, "DD-r²SCAN": -13.3, "r²SCAN": -14.9}, "relaxation_volume_with_the_Fermi_level_at_the_conduction_band_Å3": {"HSE06": -7.3, "DD-r²SCAN": -10.0, "r²SCAN": -12.0}, "slopes_of_the_formation_energy": {"meV_per_%_of_biaxial_strain": {"(0 0 1)": {"HSE06": -12, "DD-r²SCAN": -7, "r²SCAN": 0}, "(0 1 0)": {"HSE06": 95, "DD-r²SCAN": 91, "r²SCAN": 83}, "(1 0 0)": {"HSE06": -12, "DD-r²SCAN": -4, "r²SCAN": 6}}, "meV_per_%_of_strain_under_uniaxial_stress": {"[1 1 0]": {"HSE06": -1, "DD-r²SCAN": 2, "r²SCAN": 6}, "[1 0 1]": {"HSE06": 13, "DD-r²SCAN": 10, "r²SCAN": 9}, "[1 0 -1]": {"HSE06": 51, "DD-r²SCAN": 41, "r²SCAN": 25}, "[1 -1 0]": {"HSE06": -7, "DD-r²SCAN": -7, "r²SCAN": -6}, "[0 1 1]": {"HSE06": -9, "DD-r²SCAN": -8, "r²SCAN": -8}, "[0 1 -1]": {"HSE06": 2, "DD-r²SCAN": 6, "r²SCAN": 10}}}}], "agreement_of_the_methods": "Each of the defect's volumes and slopes has 3 methods. Of the 9 that aren't close to zero, they differ on the sign of 2 (the biaxial slope for the charge +1 on (0 0 1) and the biaxial slope for the charge +1 on (1 0 0)), and their range is a median 39% of the largest size. With r²SCAN in a supercell of 240 sites with its own shape and k-point, the relaxation volume of the charge +1 is -16.1 Å³ against -14.9, which differs by 9% of the host's volume per atom. Its dipole's components change by up to 1.1 eV and its principal values by 1.2, of at most 13.5.", "series_in_HSE06": {"hydrostatic_pressure": {"volume_change_%": [-1.5, 0.0, 1.5], "pressure_GPa": [1.77, 0.0, -1.64], "band_gap_eV": [2.007, 1.966, 1.925], "charge_+1": {"change_in_formation_energy_meV": [-136, 0, 109], "the_same_at_the_conduction_band_meV": [-94, 0, 68], "mean_distance_from_Mg_to_its_4_nearest_O_Å": [2.049, 2.072, 2.097], "mean_distance_from_Na_to_its_4_nearest_O_Å": [2.318, 2.352, 2.388]}}, "biaxial_strain_on_(0 0 1)_unless_another_is_named": {"strain_%": [-2.0, -1.0, 0.0, 1.0, 2.0], "stress_GPa": [-1.04, -0.52, 0.0, 0.51, 1.02], "volume_change_per_unit_strain": 0.3, "band_gap_eV": [1.921, 1.945, 1.966, 1.904, 1.847], "rise_of_the_valence_top_beyond_its_mean_slope_meV": [54, 27, 0, 51, 96], "charge_+1": {"plane": ["(0 1 0)", "(0 1 0)", null, "(0 0 1)", "(0 0 1)"], "change_in_formation_energy_meV": [-122, -65, 0, 43, 84], "the_same_at_the_conduction_band_meV": [-167, -85, 0, -18, -34], "mean_distance_from_Mg_to_its_4_nearest_O_Å": [2.053, 2.062, 2.072, 2.074, 2.079], "mean_distance_from_Na_to_its_4_nearest_O_Å": [2.322, 2.337, 2.352, 2.354, 2.361]}}, "uniaxial_stress_along_[1 1 0]_unless_another_is_named": {"strain_%": [-1.0, 0.0, 1.0], "stress_GPa": [-0.35, 0.0, 0.35], "volume_change_per_unit_strain": 0.1, "band_gap_eV": [1.945, 1.966, 1.945], "rise_of_the_valence_top_beyond_its_mean_slope_meV": [23, 0, 17], "charge_+1": {"direction": ["[1 0 -1]", null, "[0 1 1]"], "change_in_formation_energy_meV": [-24, 0, 11], "the_same_at_the_conduction_band_meV": [-44, 0, -10], "mean_distance_from_Mg_to_its_4_nearest_O_Å": [2.067, 2.072, 2.072], "mean_distance_from_Na_to_its_4_nearest_O_Å": [2.341, 2.352, 2.353]}}}, "run_times": ["HSE06 relaxation and search for lower states of the perfect supercell, in the DFT code (120 atoms): 37 s on one H200.", "HSE06 relaxation and search for lower states, in the DFT code (120 atoms): 43 s on one H100.", "HSE06 relaxations and searches for lower states under strain of the perfect supercell, in the DFT code, 4 runs (120 atoms): 68 to 123 s each on one H200.", "HSE06 relaxations and searches for lower states under strain of the perfect supercell, in the DFT code (120 atoms): 118 s on one H100.", "HSE06 relaxations and searches for lower states under strain, in the DFT code (120 atoms): 275 s on one H100.", "DD-r²SCAN relaxation and search for lower states of the perfect supercell, in the DFT code (120 atoms): 50 s on one H100.", "DD-r²SCAN relaxation and search for lower states, in the DFT code (120 atoms): 54 s on one H100.", "r²SCAN relaxation and search for lower states of the perfect supercell, in the DFT code (120 atoms): 319 s on 8 vCPUs (AMD EPYC).", "r²SCAN relaxation and search for lower states, in the DFT code (120 atoms): 301 s on 8 vCPUs (AMD EPYC 9755).", "r²SCAN relaxation and search for lower states of the perfect supercell, in the DFT code (240 atoms): 395 s on 32 vCPUs (AMD EPYC).", "r²SCAN relaxation and search for lower states, in the DFT code (240 atoms): 660 s on 32 vCPUs (AMD EPYC 9755)."]}